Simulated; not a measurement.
{"formula": "FrLuMnSe3", "space_group": "Cmcm", "property": "relaxed structure and formation energy", "method": {"name": "r²SCAN+rVV10", "program": "dft", "known_error": "On compounds with a large volume per atom in our tests, it missed measured formation enthalpies by 0.06 eV per atom and volumes by 1.7% on average."}, "notes": ["DFT took every step of the relaxation. No distortion of lower symmetry was looked for, except any that an order of spins or orbitals brings, so the crystal may be unstable against one.", "The values with spin–orbit coupling rest on a further run, with no atom moved and the spins started along c. All the others leave it out.", "The hull is built from a list of measured and predicted phases of these elements, in the same method. Most of those were relaxed by a learned potential and then loosely by DFT, which in a few left the potential's cell as it was.", "A label such as Se1 counts that element's sites, in the structure's order.", "Our list of phases has no other structure of this formula, so none was compared.", "Nearly all the compounds of Fr from which the hull is built are copies of like elements' compounds, so a missing competing phase is likelier than usual.", "Francium has no stable isotope, so this crystal is radioactive.", "Its gap is called direct or indirect in the zone of the magnetic cell, which is twice as large as the crystal's primitive cell and folds its bands.", "Without a U, the gap in r²SCAN+rVV10 of a compound with moments on an open d shell can be several times too narrow.", "r²SCAN+rVV10 can choose the wrong magnetic order, or give one to a crystal that really has none."], "values": {"formation_energy_eV_per_atom": -1.632, "energy_above_hull_meV_per_atom": 0, "band_gap_eV": 2.19, "gap_is_direct": false, "least_direct_gap_eV": 2.2, "density_g_per_cm3": 6.38, "volume_Å3_per_atom": 29.94, "magnetic_order": "antiferromagnetic", "kind_of_order_is_decided_in_this_method": true, "net_moment_μB_per_formula_unit": 0.0, "formation_energy_with_spin_orbit_eV_per_atom": -1.63, "band_gap_with_spin_orbit_eV": 2.12, "dimensions_of_bonding": 3, "is_polar": false, "nearest_neighbours_Å": {"Mn–Se": 2.48, "Lu–Se": 2.82, "Fr–Se": 3.68}, "neighbours": {"Fr": "8 Se (2 at 3.68, 4 at 3.79 and 2 at 3.83 Å)", "Lu": "6 Se (4 at 2.82 and 2 at 2.83 Å) [LuSe₆ octahedron, angles 87 to 93°]", "Mn": "4 Se (2 at 2.48 and 2 at 2.53 Å) [MnSe₄ tetrahedron, angles 107 to 122°]", "Se1": "2 Mn at 2.53 Å (108° apart), 2 Lu at 2.83 Å and 2 Fr at 3.68 Å", "Se2": "1 Mn at 2.48 Å, 2 Lu at 2.82 Å and 3 Fr (2 at 3.79 and 1 at 3.83 Å)"}, "shortest_distances_of_other_pairs_Å": {"Lu–Mn": 3.46}, "lowest_mixture_of_other_formulas": [{"formula": "FrLu3Se5", "space_group": "Pnma", "share_of_atoms": 0.5, "formation_energy_eV_per_atom": -2.056, "structure_is_by_analogy": true}, {"formula": "Fr2Mn3Se4", "space_group": "Ibam", "share_of_atoms": 0.5, "formation_energy_eV_per_atom": -1.201, "structure_is_by_analogy": true}], "energy_above_that_mixture_meV_per_atom": -3}, "structure": {"cell": {"a": 4.109, "b": 16.135, "c": 10.84}, "sites": [["Fr", "4c", 0, 0.2598, 0.25], ["Lu", "4a", 0, 0, 0], ["Mn", "4c", 0, 0.5407, 0.25], ["Se", "4c", 0, 0.9487, 0.25], ["Se", "8f", 0, 0.3847, 0.5503]], "relaxed_in": "r²SCAN+rVV10", "before_relaxation": {"source": "a guess, made by putting other elements into another crystal's structure, with its cell estimated from like compounds, by learned potentials and a fit to DFT's volumes", "space_group": "Cmcm", "cell": {"a": 4.186, "b": 16.206, "c": 10.956}, "sites": [["Fr", "4c", 0, 0.2612, 0.25], ["Lu", "4a", 0, 0, 0], ["Mn", "4c", 0, 0.5418, 0.25], ["Se", "4c", 0, 0.9486, 0.25], ["Se", "8f", 0, 0.3848, 0.5494]]}}, "notes_on_the_results": {"notes": ["Through its 6 Se, Lu shares edges with 2 Lu and 4 Mn, and corners with 2 Lu (Lu–Se–Lu 146°). Through its 4 Se, Mn shares edges with 4 Lu, and corners with 2 Mn (Mn–Se–Mn 108°). That count leaves out Fr.", "The formation energy is relative to bcc Fr (a calculated form, as the solid has never been made), hcp Lu (ferromagnetic in r²SCAN+rVV10, unlike the real metal; the moments lower that metal by about 25 meV per Lu atom), antiferromagnetic δ-Mn (lower in r²SCAN+rVV10 than its usual form) and trigonal Se.", "The relaxed crystal is itself among the listed phases, one built by analogy with a form of CsHoMnSe₃."]}, "run_times": {"relaxation_and_ground_state": ["r²SCAN+rVV10 single point, 4 runs (12 atoms, 48 k-points, spin-polarised): from 1.8 min (light settings) to 2.9 min on 4 vCPUs (Intel Xeon), summing to 8.4 min.", "r²SCAN+rVV10 single point, 9 runs (spin-polarised): from 29 s (24 atoms, 24 k-points, light settings) to 3.0 min (24 atoms, 60 k-points) on 16 vCPUs, summing to 10 min.", "r²SCAN+rVV10 relaxation, 2 runs (spin-polarised): 4.0 min (12 atoms, 48 k-points, 6 steps) and 6.7 min (24 atoms, 16 k-points, 5 steps) on 16 vCPUs (Intel Xeon).", "r²SCAN+rVV10 single point with band energies, 3 runs (24 atoms, spin-polarised): from 2.0 min (8 k-points, bands at 14 k-points) to 7.1 min (60 k-points, bands at 50 k-points) on 16 vCPUs (Intel Xeon), summing to 14 min.", "r²SCAN+rVV10+SOC single point with band energies (24 atoms, 8 k-points, bands at 14 k-points): 18 min on 16 vCPUs (Intel Xeon).", "Together these used 15 vCPU-hours."]}}